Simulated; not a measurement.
{"step": "Al(N(CH3)2)2* → Al(N(CH3)2)* + N(CH3)2*", "face": "RuAl(110)", "method": "r²SCAN+rVV10 single points in two plane-wave PAW programs, our DFT code and VASP 6.6.1 (at 600 eV, mostly on its GW or hard potentials, with real-space projectors and from a rough start in RPBE), on a saddle and the minima on its two sides, as rev-vdW-DF2 made them from a learned potential's path. They share the slab of 64 atoms, the k-mesh and the smearing. Both values are without spin, so that they can be compared. rev-vdW-DF2 found no moment at the saddle, though r²SCAN may have a lower, magnetic state. The minima needn't be the lowest states of the reactants and products, and a star marks what is adsorbed. This tests the programs, and says nothing of the functional's own error.", "bonded": {"before": "Al to 2 Al and 2 Ru; N to 1 Al", "top": "Al to 2 Al and 2 Ru; N to 1 Al", "after": "Al to 2 Al and 2 Ru; H to 1 Ru; N to 1 Al and 1 Ru"}, "top_above_the_minimum_before_it_eV": {"our DFT code": 0.248, "VASP": 0.25, "difference": "0.002 eV, 0.8% of their mean size"}, "top_above_the_minimum_after_it_eV": {"our DFT code": 0.402, "VASP": 0.401, "difference": "0.001 eV, 0.2% of their mean size"}, "run_times": ["r²SCAN+rVV10 single point on a slab in our DFT code, with a search for lower electronic states, 3 runs (83 atoms): 107 to 284 s each on 16 vCPUs (AMD EPYC, Intel Xeon)."]}